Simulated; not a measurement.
{"step": "MoO2Br2* → MoO2Br* + Br*", "face": "Mo(111)", "method": "r²SCAN+rVV10 single points in two plane-wave PAW programs, our DFT code and VASP 6.6.1 (at 600 eV, mostly on its GW or hard potentials, with real-space projectors and from a rough start in RPBE), on a saddle and the minima on its two sides, as rev-vdW-DF2 made them from a learned potential's path. They share the slab of 84 atoms, the k-mesh and the smearing. Both values are without spin, so that they can be compared. rev-vdW-DF2 found no moment at the saddle, though r²SCAN may have a lower, magnetic state. The minima needn't be the lowest states of the reactants and products, and a star marks what is adsorbed. This tests the programs, and says nothing of the functional's own error.", "bonded": {"before": "Mo to 7 Mo; Br to 2 Mo (×2); O to 1 Mo; O to 2 Mo", "top": "Mo to 7 Mo; Br to 3 Mo; Br to 2 Mo; O to 1 Mo; O to 2 Mo", "after": "Mo to 7 Mo; Br to 3 Mo; Br to 2 Mo; O to 1 Mo; O to 2 Mo"}, "top_above_the_minimum_before_it_eV": {"our DFT code": 0.081, "VASP": 0.079, "difference": "0.002 eV, of values near zero"}, "top_above_the_minimum_after_it_eV": {"our DFT code": 0.004, "VASP": 0.004, "difference": "0.000 eV, of values near zero"}, "run_times": ["r²SCAN+rVV10 single point on a slab in our DFT code, with a search for lower electronic states, 3 runs (89 atoms): 384 to 760 s each on 16 vCPUs (AMD EPYC, Intel Xeon)."]}